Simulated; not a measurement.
{"property": "segregation of a dopant, solute or vacancy to a planar fault", "host": "NiAl", "host_structure": "B2", "fault": "antiphase boundary on (1 1 0), with a shift of 1/2[1 -1 1]", "guest": "Ge on a site of Al", "series": ["Guests on sites of Al at the antiphase boundary on (1 1 0), with a shift of 1/2[1 -1 1] in B2 NiAl"], "definition": "A segregation energy is that of the cell with the guest at a site, less that with it at the reference, 11.2 Å from the fault's middle. A negative one means that the fault binds the guest. As the clean fault relaxed, its two sides moved 0.8 Å sideways from the ideal structure's.", "method": "r²SCAN, with plane waves and PAW, in a fixed periodic cell of 144 sites, in which the faults lie 24 Å apart and the guest 8.1 Å from its images. The learned potential PET-MAD, which knows no charge, relaxed 15 starts, with the guest or its neighbours pushed off each site. r²SCAN relaxed every atom, from each ideal site, keeping each start's symmetry. The plane waves faded out smoothly about a cutoff of 480 eV, with Gaussian smearing of 0.2 eV, and energies are taken to zero width. It was relaxed on 3×3×1 k-points, and its energy is on 9×8×2. The DFT code's search for lower electronic states ran on each final structure, on the coarser mesh, and included magnetic ones. PBEsol and RPBE repeated the main sites as single points on r²SCAN's structures, at 360 and 360 eV. The structures were scaled by 0.999 for PBEsol and 1.018 for RPBE, which brings the pure host to that functional's own volume. There is no spin–orbit coupling, and no vibration or temperature. Neighbours are listed out to 3.03 Å, or to 1.22 times the nearest one's distance if that is more.", "known_errors": "These segregation energies haven't been checked against measurements. Wider or longer cells, or denser k-meshes, moved the energies of ten substitutional solutes in nonmagnetic elemental metals by 0.005 eV (5%) on average, and at most by 0.02. Larger cells weren't tried in compounds. A search with three times the starts and no symmetry changed one of 13 cases drawn at random, none of them an interstitial, by over 0.01 eV. That was Ni in TiN, by 0.06, which can leave its site in several directions. A metal's expansion is an estimate, corrected by the finer mesh's stress and a guessed stiffness, and can differ by 0.05 Å from its relaxed structure's.", "segregation_energy_on_the_site_nearest_the_fault's_middle_eV": {"r2SCAN": -0.306, "PBEsol": -0.299, "RPBE": -0.299}, "agreement": "The methods agree on the sign. They span 0.007, or 2% of their mean size.", "sites": [{"height_ang": -1.08, "segregation_energy_eV": {"r2SCAN": -0.306, "PBEsol": -0.299, "RPBE": -0.299}, "r2SCAN": {"without_the_guest": {"neighbours_ang": "2 Ni at 2.449, 2 Ni at 2.477, 2 Ni at 2.484, 1 Ni at 2.497, 2 Al at 2.736, 2 Al at 2.827, 2 Al at 2.864", "bader_charge_e": 1.84}, "neighbours_ang": "2 Ni at 2.431, 1 Ni at 2.456, 3 Ni at 2.463, 1 Ni at 2.466, 2 Al at 2.748, 1 Al at 2.859, 1 Al at 2.864, 2 Al at 2.888", "move_off_the_site_ang": 0.02, "bader_charge_e": -0.26, "segregation_on_the_coarser_mesh_eV": -0.316}}, {"height_ang": -3.05, "segregation_energy_eV": {"r2SCAN": -0.007, "PBEsol": -0.009, "RPBE": -0.008}, "r2SCAN": {"without_the_guest": {"neighbours_ang": "2 Ni at 2.468, 6 Ni at 2.481, 2 Al at 2.827, 3 Al at 2.863, 1 Al at 2.890", "bader_charge_e": 1.96}, "neighbours_ang": "2 Ni at 2.434, 4 Ni at 2.455, 2 Ni at 2.460, 2 Al at 2.859, 3 Al at 2.890, 1 Al at 2.929", "move_off_the_site_ang": 0.01, "bader_charge_e": -0.13, "segregation_on_the_coarser_mesh_eV": -0.017}}, {"height_ang": -5.09, "segregation_energy_eV": {"r2SCAN": -0.007}, "r2SCAN": {"without_the_guest": {"neighbours_ang": "4 Ni at 2.478, 4 Ni at 2.482, 3 Al at 2.859, 2 Al at 2.864, 1 Al at 2.890", "bader_charge_e": 1.93}, "neighbours_ang": "2 Ni at 2.450, 4 Ni at 2.455, 2 Ni at 2.460, 4 Al at 2.887, 1 Al at 2.901, 1 Al at 2.923", "move_off_the_site_ang": 0.01, "bader_charge_e": -0.15, "segregation_on_the_coarser_mesh_eV": -0.008}}, {"height_ang": -9.14, "segregation_energy_eV": {"r2SCAN": -0.002}, "r2SCAN": {"without_the_guest": {"neighbours_ang": "8 Ni at 2.479, 5 Al at 2.864, 1 Al at 2.869", "bader_charge_e": 1.94}, "neighbours_ang": "4 Ni at 2.450, 4 Ni at 2.455, 2 Al at 2.889, 3 Al at 2.896, 1 Al at 2.905", "move_off_the_site_ang": 0.0, "bader_charge_e": -0.13, "segregation_on_the_coarser_mesh_eV": -0.006}}, {"height_ang": -11.16, "role": "the reference", "stands_at_eV": 0.0, "r2SCAN": {"without_the_guest": {"neighbours_ang": "8 Ni at 2.481, 6 Al at 2.864", "bader_charge_e": 1.94}, "neighbours_ang": "8 Ni at 2.455, 2 Al at 2.889, 4 Al at 2.897", "move_off_the_site_ang": 0.0, "bader_charge_e": -0.14}}], "relaxation_volume_at_the_reference_from_the_cell's_pressure_r2SCAN_ang3": 0.6, "clean_fault_r2SCAN": {"energy_mJ_per_m2": 550, "expansion_along_the_normal_ang": 0.09, "volume_for_each_site_ang3": 11.79}, "perfect_crystal_r2SCAN": {"space_group": "Pm-3m (221)", "unstrained_cell_to_which_the_indices_refer": {"a_ang": 2.864, "b_ang": 2.864, "c_ang": 2.864, "alpha": 90.0, "beta": 90.0, "gamma": 90.0}, "bulk_modulus_at_fixed_shape_and_sites_GPa": 176}, "structures_r2SCAN": {"about": "The atoms are those nearest the guest, in Å from it, with z along the fault's normal.", "cell_ang": [[0.0, 8.1, 0.0], [-8.592, 0.0, 0.0], [-1.432, -2.842, 24.389]], "at_a_height_of_-1.08_ang": ["Ge 0.000 0.000 0.000", "Ni -1.423 0.001 -1.971", "Ni 1.424 0.002 -1.971", "Ni 0.002 1.218 2.133", "Ni -1.422 2.009 0.018", "Ni 1.424 2.009 0.019", "Ni -1.419 -2.016 0.028", "Ni 1.421 -2.016 0.028", "Al -1.439 -0.808 2.197", "Al 1.443 -0.807 2.197", "Al 0.001 -2.039 -2.003", "Al 0.000 2.043 -2.007", "Al -2.887 -0.002 -0.001", "Al 2.888 -0.002 -0.001", "Ni 0.002 -2.830 2.164", "Ni -2.868 1.228 2.152", "Ni 2.871 1.228 2.152", "Al 0.000 0.021 -4.016", "Al -2.864 -2.024 -1.980", "Al 2.865 -2.023 -1.981", "Al 2.865 2.027 -1.984", "Al -2.864 2.027 -1.984", "Al 0.001 -4.048 -0.008", "Al -1.430 3.243 2.184", "Al 1.435 3.243 2.184", "Ni 0.002 -0.810 4.165", "Ni -2.858 -2.821 2.149", "Ni 2.860 -2.821 2.149", "Al -1.429 1.217 4.155", "Al 1.433 1.216 4.155"], "at_the_reference": ["Ge 0.000 0.000 0.000", "Ni -1.414 -2.006 0.002", "Ni 1.414 -2.005 0.003", "Ni -1.414 2.007 0.003", "Ni -1.414 -0.003 2.006", "Ni 1.414 0.000 -2.007", "Ni 1.413 2.007 0.003", "Ni 1.414 -0.003 2.007", "Ni -1.413 0.000 -2.007", "Al 2.889 0.000 0.000", "Al -2.889 0.000 0.000", "Al 0.000 2.047 2.049", "Al 0.000 2.048 -2.049", "Al 0.000 -2.047 -2.049", "Al 0.000 -2.049 2.048", "Al 2.863 2.024 2.023", "Al -2.863 2.024 2.023", "Al -2.863 -2.024 -2.024", "Al 2.863 2.025 -2.024", "Al 2.863 -2.026 2.023", "Al 2.863 -2.024 -2.024", "Al -2.863 2.025 -2.024", "Al -2.863 -2.026 2.023", "Al 0.000 -4.050 -0.001", "Al 0.000 0.002 -4.051", "Al -0.001 0.005 4.054"]}, "run_times": ["r²SCAN relaxation of the perfect crystal, in the DFT code (2 atoms): 16 s on 8 vCPUs (AMD EPYC).", "a search of a boundary's structures on the learned potential PET-MAD (24 atoms): 40 s on 16 vCPUs (AMD EPYC).", "r²SCAN relaxation of a fault, with single points of it and of the perfect crystal, in the DFT code (24 atoms): 543 s on 16 vCPUs (AMD EPYC).", "a search of a guest's sites and forms on the learned potential PET-MAD (144 atoms): 35 s on 16 vCPUs (AMD EPYC).", "r²SCAN runs of the wide cell without a guest, in the DFT code, 2 runs (144 atoms): 294 to 497 s each on 16 vCPUs (AMD EPYC).", "r²SCAN relaxation and single point of a guest at one site, in the DFT code, 5 runs (144 atoms): 557 to 1,363 s each on 32 vCPUs (AMD EPYC, Intel Xeon).", "PBEsol search for the perfect crystal's volume, in the DFT code (2 atoms): 5 s on 8 vCPUs (AMD EPYC).", "PBEsol single points on r²SCAN's structures, in the DFT code, 3 runs (144 atoms): 530 to 729 s each on 16 vCPUs (AMD EPYC, Intel Xeon).", "RPBE search for the perfect crystal's volume, in the DFT code (2 atoms): 7 s on 8 vCPUs (AMD EPYC).", "RPBE single points on r²SCAN's structures, in the DFT code, 3 runs (144 atoms): 696 to 698 s each on 16 vCPUs (AMD EPYC)."]}